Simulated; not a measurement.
{"formula": "Nb6SnBi", "space_group": "Pm-3", "property": "orbital make-up of the electronic states", "method": {"name": "r²SCAN, with Löwdin's projections of the states", "program": "our DFT code", "known_error": "In our tests on 61 crystals, our DFT code and VASP agreed within 0.05 eV on a centre and 1 point on a share nine times in ten, but another choice of orbitals often changes a share by 10 to 60% of itself, and typically moves a centre by 0.1 eV, or by 0.3 for an early metal's d and 0.7 for a metal's p."}, "notes": ["Our DFT code projects the states on free atoms' orbitals, made orthogonal by Löwdin's method, and our own script averages over energy, so counts and shares are approximate.", "A shell's centre is the mean energy of the middle 80% of its filled states, over all its element's atoms, and its marks are the means around their 10% and 90% points. Its count includes its share of the bonds, so a formally empty shell has one too.", "Energies are from the Fermi level, and states are counted down to −17 eV. A shell may have gaps between its marks, so its centre is a mean and needn't be a level. Weight in a distant band can pull a mark far out, and the centre too.", "Densities of states are of both spins, and are converged to about 5%, except beside narrow peaks and in dips. Those at the Fermi level are averaged over about 0.1 eV, so beside a steep edge they take in its tail.", "The rest of the states lies in shells that aren't named, such as most elements' outer s, or in no orbital, as between the atoms. Most metals' empty p shells aren't projected on, so their neighbours' counts and shares take in part of that weight.", "These states are calculated without spin–orbit coupling, which would split Bi 6p and Sn 5p."], "structure": {"cell": {"a": 5.331}, "sites": [["Nb", "6f", 0.2467, 0, 0.5], ["Sn", "1a", 0, 0, 0], ["Bi", "1b", 0.5, 0.5, 0.5]], "relaxed_in": "r²SCAN", "starting_structure": "a guess, made by putting other elements into another crystal's structure, and relaxing or resizing it with learned potentials"}, "values": {"filled_shells": {"Nb 4d": {"electrons_per_atom": 4.3, "centre_eV": -1.69, "lower_mark_eV": -4.1, "upper_mark_eV": -0.2}, "Sn 5s": {"electrons_per_atom": 1.2, "centre_eV": -8.26, "lower_mark_eV": -8.6, "upper_mark_eV": -5.6}, "Sn 5p": {"electrons_per_atom": 2.8, "centre_eV": -3.05, "lower_mark_eV": -4.7, "upper_mark_eV": -0.9}, "Bi 6s": {"electrons_per_atom": 1.4, "centre_eV": -12.04, "lower_mark_eV": -12.2, "upper_mark_eV": -9.7}, "Bi 6p": {"electrons_per_atom": 3.3, "centre_eV": -4.0, "lower_mark_eV": -5.1, "upper_mark_eV": -1.4}}, "states_at_the_fermi_level_per_eV_per_atom": 1.15, "mean_states_per_eV_per_atom_in_ranges_from_the_fermi_level": {"−1.5 to 0 eV": 1.1, "−0.3 to 0 eV": 1.67, "0 to 0.3 eV": 0.48, "0 to 1.5 eV": 0.45}, "shares_at_the_fermi_level_percent": {"Nb 4d": 87, "Sn 5p": 3, "Bi 6p": 2, "the rest": 8}, "states_at_the_fermi_level_per_eV_per_atom_of_its_element": {"Nb 4d": 1.32, "Sn 5s": 0.033, "Sn 5p": 0.26, "Bi 6s": 0.021, "Bi 6p": 0.14}}, "ground_state": {"method": "r²SCAN", "program": "our DFT code", "energy_above_hull_meV_per_atom": 0, "magnetic_order": "none"}, "notes_on_the_results": {"notes": ["Within 1.5 eV of the Fermi level the density of states, per eV and atom and averaged over about 0.1 eV, is highest (1.69) at −0.10 eV. It stays above half of that from −0.83 to +0.08 eV. Within 1.5 eV of the Fermi level it is lowest (0.25) at +0.40 eV."]}, "run_times": {"this_property": ["Our DFT code, r²SCAN single point with density of states (8 atoms, 7×7×7 k-mesh, 13×13×13 k-mesh for the density of states): 28 s on 4 vCPUs (AMD EPYC)."]}}